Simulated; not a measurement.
{"property": "ideal tensile strength", "host": "CrSi2", "host_structure": "C40", "load": "tension along [1 0 -1 0]", "series": ["Ideal strengths of C40 CrSi2", "The ideal strength of C40 crystals in tension along [1 0 -1 0]"], "definition": "The crystal is stretched along [1 0 -1 0], which is z, with its atoms and the other five stresses relaxed. The x axis is along [-1 2 -1 0]. The ideal strength is the first peak of the true stress against the engineering strain, along a path that keeps the cell's periodicity and the symmetry that the load leaves. It is an upper bound for a crystal with no defects, and real ones usually fail far below it.", "method": "r²SCAN, PBEsol and RPBE each relaxed the crystal and followed its own path, in VASP 6.6.1 (a patched build), in a cell of 9 atoms with 1,152 k-points and Gaussian smearing of 0.1 eV. All values are from plane waves to 600 eV and the PAW datasets Cr_sv_GW and Si. Stresses were corrected for the basis's Pulay stress. An optimiser of ours relaxed whatever the load's symmetry leaves free, until what was left should change the stress by about 1% or 0.02 GPa, though a point, even the peak, can be some 6% high where the crystal is about to give way. The highest point was then nudged, within that symmetry, and relaxed again more tightly. A fall of under 2% or 0.03 GPa isn't counted as a peak. The peak is the highest calculated point, so its strain can be off by half a step, and its stress can be about 2% low. HSE06 is a single point at r²SCAN's peak, on 36 k-points. Its stress is the slope of its energy along that path, with r²SCAN's change to the finer mesh added, so it only estimates its own peak. The runs had no spin, and at the highest stress a start from parallel moments found no lower state. r²SCAN's path was tested near its highest stress, and further back if it was unstable there. The test took the phonons by finite displacements (Phonopy), at the 4 wavevectors of a supercell of 36 atoms with 64 k-points, and long waves in every direction from the elastic constants under that stress. It misses instabilities at other wavevectors, and any that has healed by that strain. Wavevectors are in the conventional cell's reciprocal vectors. Gaps are those on the k-mesh. There is no spin–orbit coupling, zero-point motion or temperature.", "known_errors": "On the cases calculated so far, the main method missed its check against published measurements, most of them taken from abstracts or at second hand: the limit in tension should be at least the strength of the best whiskers, nanowires and sheets, and was 2.4 times that at the median of 31 axes. But it was over 10% below in 5, mostly fcc metals along [1 1 0], whose measurements are themselves doubtful. Over all, the order was right in 84% of the pairs whose measurements differ by over 30%. In a sample of cases, a finer k-mesh with less smearing moved most peaks by under 1%, but several metals' by up to 7%. Where a curve pauses, the mesh can also decide whether that pause counts as the first peak, and so change the value severalfold. Single points in a second code, our DFT code, on the same structures gave most peak stresses within 2%, and all over 1 GPa within 6%. Where PBEsol's peak was estimated in the same way as HSE06's, as a test, it missed that functional's own by 1% at the median, but by over 10% in a few cases.", "peak_stress_GPa": {"r2SCAN": 27.1, "PBEsol": 25.6, "RPBE": 22.8, "HSE06": 28.2}, "agreement": "The methods span 5.4 GPa, or 21% of their mean size.", "strain_at_the_peak_percent": {"r2SCAN": 15.0, "PBEsol": 15.0, "RPBE": 15.0}, "how_the_path_ends": {"r2SCAN, PBEsol and RPBE": "The stress passes through a smooth peak."}, "earlier_instability": "In r²SCAN no tested phonon or long wave is clearly unstable at a strain of 12.5%, where the stress is 99% of its highest.", "peak_stress_over_modulus_under_this_load_r2SCAN": 0.065, "unstrained_crystal": {"space_group": "P6_222 (180)", "conventional_cell_to_which_the_indices_refer": {"r2SCAN": {"a_ang": 4.366, "c_ang": 6.313, "gamma": 120.0}, "PBEsol": {"a_ang": 4.369, "c_ang": 6.318, "gamma": 120.0}, "RPBE": {"a_ang": 4.428, "c_ang": 6.392, "gamma": 120.0}}, "modulus_under_this_load_from_the_elastic_constants_r2SCAN_GPa": 419, "the_same_from_a_parabola_through_the_path's_first_three_points_r2SCAN_GPa": 416, "structure_r2SCAN": {"cell_ang": [[-2.183, 0.0, 3.781], [4.366, 0.0, 0.0], [0.0, 6.313, 0.0]], "atoms_ang": ["Cr -1.091 3.157 1.890", "Cr 2.183 1.052 0.000", "Cr 1.091 5.261 1.890", "Si 1.088 3.157 0.628", "Si 2.183 1.052 2.525", "Si 3.278 5.261 0.628", "Si 1.095 3.157 3.153", "Si 0.000 1.052 1.256", "Si -1.095 5.261 3.153"]}}, "path_r2SCAN": {"columns": ["strain_percent", "stress_GPa", "energy_meV_per_atom", "volume_change_percent", "strain_along_x_percent", "strain_along_y_percent", "the_Cr–Si_bond_that_stretches_most_ang", "gap_eV"], "rows": ["0.0 | 0.0 | 0.0 | 0.0 | 0.0 | 0.0 | 2.525 | 0.57", "1.0 | 3.98 | 1.5 | 0.7 | -0.1 | -0.2 | 2.553 | 0.56", "2.5 | 9.25 | 8.7 | 1.7 | -0.3 | -0.5 | 2.597 | 0.54", "5.0 | 16.2 | 31.8 | 3.3 | -0.6 | -1.0 | 2.674 | 0.5", "7.5 | 21.3 | 65.2 | 4.9 | -0.9 | -1.5 | 2.755 | 0.45", "10.0 | 24.7 | 105.8 | 6.4 | -1.3 | -2.0 | 2.839 | 0.4", "12.5 | 26.7 | 150.7 | 7.8 | -1.6 | -2.5 | 2.927 | 0.25", "15.0 | 27.1 | 197.1 | 9.2 | -1.9 | -3.2 | 3.019 | 0.0", "16.2 | 26.8 | 220.1 | 9.9 | -2.1 | -3.5 | 3.066 | 0.0", "17.5 | 26.0 | 242.5 | 10.5 | -2.2 | -3.9 | 3.115 | 0.0"]}, "tests_of_stability_r2SCAN": {"columns": ["strain_percent", "lowest_phonon", "stiffness_of_the_softest_long_wave_GPa"], "rows": ["12.5 | 3.16 THz at q = (0.5, 0, 0) | 35.0"]}, "path_PBEsol_strain_percent_and_stress_GPa": "0.0 0.01; 1.0 3.8; 2.5 8.83; 5.0 15.5; 7.5 20.2; 10.0 23.5; 12.5 25.3; 15.0 25.6; 16.2 25.3; 17.5 24.6", "path_RPBE_strain_percent_and_stress_GPa": "0.0 0.01; 1.0 3.42; 2.5 7.93; 5.0 13.9; 7.5 18.2; 10.0 21.0; 12.5 22.6; 15.0 22.8; 16.2 22.5; 17.5 21.8", "at_the_highest_stress_r2SCAN": {"space_group": "C222 (21)", "stresses_xx_yy_zz_yz_xz_xy_GPa_tension_positive": [0.0, 0.01, 27.1, 0.0, 0.0, 0.0], "bonds_in_the_cell_with_their_lengths_unstrained_and_here_ang": ["2 Cr–Si: 2.52 to 3.02", "4 Cr–Si: 2.52 to 2.99", "2 Si–Si: 2.51 to 2.74", "2 Si–Si: 2.52 to 2.73", "2 Si–Si: 2.52 to 2.72", "1 Si–Si: 2.51 to 2.66", "2 Si–Si: 2.52 to 2.65", "4 more sets", "4 Cr–Si: 2.52 to 2.51", "4 Cr–Si: 2.45 to 2.43", "4 Si–Si: 2.45 to 2.39"], "structure": {"cell_ang": [[-2.141, 0.0, 4.348], [4.282, 0.0, 0.0], [0.0, 6.114, 0.0]], "atoms_ang": ["Cr -1.070 3.031 2.174", "Cr 2.141 1.019 0.000", "Cr 1.070 5.121 2.174", "Si 1.100 3.082 0.817", "Si 2.141 1.019 3.019", "Si 3.182 5.070 0.817", "Si 1.041 3.082 3.531", "Si 0.000 1.019 1.328", "Si -1.041 5.070 3.531"]}}, "gaps_there_on_HSE06's_mesh_eV": {"HSE06": 0.78, "r2SCAN": 0.2}, "run_times": ["r²SCAN relaxation of the crystal, in VASP (9 atoms): 373 s on 32 vCPUs (AMD EPYC).", "r²SCAN relaxations along the path, in VASP, 2 runs (9 atoms): 706 to 1,226 s each on 32 vCPUs (AMD EPYC).", "r²SCAN single point at the peak, and a trial of moments, in VASP (9 atoms): 638 s on 32 vCPUs (AMD EPYC).", "HSE06 single point at the peak, in VASP (9 atoms): 1,779 s on 32 vCPUs (AMD EPYC).", "r²SCAN single point at the peak, in VASP (9 atoms): 32 s on 32 vCPUs (Intel Xeon).", "r²SCAN phonons and stiffness of the unstrained crystal, in VASP (36 atoms): 6,210 s on 32 vCPUs (AMD EPYC).", "r²SCAN phonons and stiffness of the strained crystal, in VASP (36 atoms): 13,336 s on 32 vCPUs (AMD EPYC).", "PBEsol relaxation of the crystal, in VASP (9 atoms): 60 s on 32 vCPUs (AMD EPYC).", "PBEsol relaxations along the path, in VASP (9 atoms): 1,144 s on 32 vCPUs (AMD EPYC).", "RPBE relaxation of the crystal, in VASP (9 atoms): 73 s on 32 vCPUs (AMD EPYC).", "RPBE relaxations along the path, in VASP (9 atoms): 1,217 s on 32 vCPUs (AMD EPYC)."]}